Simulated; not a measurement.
{"material": "P6₃/mmc Ru(10-11) on F-43m BN(110)", "family": "metals on semiconductors and insulators", "design": {"substrate": "BN F-43m", "film": "Ru", "fit": 1}, "method": "One abrupt interface between two stoichiometric slabs in vacuum, at 0 K, with the film strained to the substrate. Indices are on the axes of each space group's standard setting. Each crystal was relaxed beforehand in r²SCAN+rVV10 in VASP. The learned potential PET-MAD ranked its faces and endings, and with D3 chose the arrangement, and but for magnetic metals and some other magnets set the film's thinning and inner displacements and each slab's far face, which DFT holds as they are. r²SCAN+rVV10 in our DFT code (PAW, 480 eV, dipole correction) relaxed up to 6 Å on each side of the interface, and the same atoms of each slab alone, for up to three pairs of endings. The values are those of the pair with the highest work of separation less the cost of its two cuts, which is the potential's less what the bare slabs gain in DFT. Band edges are those of the unstrained bulk crystals in HSE06, plus any spin–orbit shift from r²SCAN in VASP, lined up by the atoms' potentials in each slab's middle, and followed to the interface along any field there.", "check_against_measurements": {"summary": "The barriers were compared with published measurements on 249 pairs, whatever face was measured and with a pair's two barriers related by its measured gap, and were 0.45 eV off for electrons and 0.53 for holes (root mean square), with the largest misses on wide gaps. Their differences between two substrates under one metal beat predicting none, though for electrons only narrowly without the gaps of over 5 eV, but those between two metals on one substrate didn't: they were 0.44 eV off against 0.38, though 70% of those measured at 0.2 eV or more had the right sign. The works were compared with those of 62 pairs, mostly from liquid drops on ceramics or glass and then raised by 28% (the median by which the solid metals' calculated surface energies exceed their liquids' measured surface tensions), and were 0.76 J/m² too high on average, most of all on nitrides, SiC and diamond, and their differences were worse than predicting none (1.04 against 0.54 J/m²). The dipole is unchecked. Where two metals' barriers were calculated to differ by 0.65 eV or more, the measured difference was typically a third of that, so a ranking of metals is the calculation's, and may not hold in real contacts. The 25 electron barriers that were calculated at 0.6 eV or less, with 1.5 eV or more for holes, were 0.5 eV too low on average. About a fifth of the library was added after this comparison: most of its magnets, ordered alloys and semimetals, every crystal of over 24 atoms, and those with Pr, Nd or a noble gas. Eleven electron barriers with those metals, seven of them Cr's, were then 0.77 eV off, or 0.43 without Cr on BN, which was 2.2 eV too low. Three more were stopped unfinished.", "properties": {"electron barrier": {"bar": "missed, with an error in a change of substrate of 0.63 eV, against a bar of 0.40 and 1.31 for predicting no change", "least_change_taken_as_resolved": "0.65 eV"}, "hole barrier": {"bar": "missed, with an error in a change of substrate of 0.80 eV, against a bar of 0.40 and 1.71 for predicting no change", "least_change_taken_as_resolved": "0.8 eV"}}, "failed": {"a barrier's change between two metals on one substrate": "an error of 0.44 eV, against a bar of 0.40 and 0.38 for predicting no change", "work of separation": "an error in a change of 1.04 J/m², against a bar of 0.45 and 0.54 for predicting no change"}}, "known_limit": "Against measurements of liquid metals on crystals with a gap, this method's works of separation did worse than predicting no change. They are those of ideal, clean faces, and can be many times the measured ones, above all on diamond, SiC and nitrides. Our DFT code often warns that a k-mesh, which is shifted off Γ, lacks the crystal's symmetry. For 107 bulk crystals with that warning, the HSE06 gaps were within 0.1 eV of VASP's. Its effect on the slabs is untested.", "warnings": ["Nothing tests how far the two crystals would react in time, or whether this interface could be grown. Other faces, endings or oxygen contents can give very different values."], "substrate": {"formula": "BN", "space_group": "F-43m", "lattice_lengths_A": [3.611, 3.611, 3.611], "face": "(110)", "cells_in_the_ending": 1, "outer_planes_before_relaxing": "BN, BN at 1.3 Å, BN at 2.6 Å", "on_the_relaxed_bare_face": "each element's outermost atom lies at a depth of 0.0 Å for N and 0.2 Å for B", "hse06_gap_eV": 5.79, "r2scan_rvv10_gap_without_spin_orbit_coupling_eV": 4.96, "spin_orbit_coupling_included": false, "bare_ionisation_energy_eV": 7.95, "bare_electron_affinity_eV": 2.16}, "film": {"formula": "Ru", "space_group": "P6_3/mmc", "lattice_lengths_A": [2.699, 2.699, 4.267], "face": "(10-11)", "cells_in_the_ending": 1, "outer_planes_before_relaxing": "Ru, Ru at 0.3 Å, Ru at 2.1 Å, Ru at 2.4 Å", "note": "The lattice lengths are the unstrained crystal's, and the bare levels the strained film's.", "bare_work_function_eV": 5.05}, "fit": "5 cells of Ru(10-11) on 7 of BN(110), with [1-10-1] along [1-11], in 64.5 Å² and 214 atoms; the film is strained by +0.1% and −1.8% in the plane and +0.7% along its normal", "values": {"electron_barrier_eV": 3.12, "hole_barrier_eV": 2.67, "work_of_separation_J_per_m2": 2.55, "shortest_distance_across_A": 2.03, "interface_dipole_eV": -0.23}, "standard_errors": {}, "definitions": {"electron_barrier_eV": "The substrate's conduction edge less the Fermi level.", "hole_barrier_eV": "The Fermi level less the substrate's valence edge.", "work_of_separation_J_per_m2": "The energy to part the interface into two relaxed slabs, with the film still strained.", "shortest_distance_across_A": "The shortest distance between an atom of the substrate and one of the film.", "interface_dipole_eV": "How far joining raises the film's levels against the substrate's, from where a common vacuum level puts them."}, "search": ["the learned potential PET-MAD, with D3's dispersion, relaxed 32 placings, and has a work of separation of 2.48 J/m² for this one", "BN ends, before relaxing and in one cell of its face, in BN, BN at 1.3 Å, BN at 2.6 Å", "Ru ends, before relaxing and in one cell of its face, in Ru, Ru at 0.3 Å, Ru at 2.1 Å, Ru at 2.4 Å"], "other_endings": [], "bonding": "shortest distance across 2.03 Å (Ru–N, the film's atom first); contacts within 1.17 times their covalent radii and 0.7 Å of both atoms' shortest: Ru–N 13.9 per nm² at 2.03–2.39 Å, Ru–B 15.5 per nm² at 2.21–2.65 Å", "structure": {"cell_A": [[-5.106, 3.611, 0.0], [-7.659, -7.221, 0.0], [0.0, 0.0, 38.4]], "symbols": "B N B N B N B N B N B N B N B N B N B N B N B N B N B N B N B N B N B N B N B N B N B N B N B N B N B N B N B N B N B N B N B N B N B N B N B N B N B N B N B N B N B N B N B N B N B N B N B N B N B N B N B N B N B N B N B N B N B N B N B N B N B N B N B N B N B N B N B N B N B N B N B N B N B N B N B N B N Ru Ru Ru Ru Ru Ru Ru Ru Ru Ru Ru Ru Ru Ru Ru Ru Ru Ru Ru Ru Ru Ru Ru Ru Ru Ru Ru Ru Ru Ru Ru Ru Ru Ru Ru Ru Ru Ru Ru Ru Ru Ru Ru Ru Ru Ru Ru Ru Ru Ru Ru Ru Ru Ru Ru Ru Ru Ru Ru Ru", "substrate_atoms": 154, "positions_from_the_learned_potential_A": [[-5.11, -3.8, 6.92], [-8.94, -0.85, 6.7], [-8.94, -1.81, 7.92], [-10.21, -2.69, 7.94], [-10.21, -3.61, 9.26], [-8.94, -0.9, 9.25], [-8.94, -1.81, 10.52], [-10.21, -2.71, 10.52], [-5.11, -3.61, 11.79], [-8.94, -0.9, 11.79], [-8.94, -1.81, 13.07], [-10.21, -2.71, 13.07], [-10.21, -3.61, 14.35], [-8.94, -0.9, 14.35], [-8.94, -1.81, 15.62], [-10.21, -2.71, 15.62], [-10.21, -3.62, 16.88], [-8.94, -0.9, 16.89], [-8.94, -1.83, 18.17], [-10.22, -2.71, 18.18], [-10.23, -3.7, 19.36], [-8.94, -0.88, 19.32], [-7.66, -0.19, 6.92], [-6.38, -0.85, 6.7], [-6.38, -1.81, 7.92], [-7.66, -2.69, 7.94], [-7.66, -3.61, 9.26], [-6.38, -0.9, 9.25], [-6.38, -1.81, 10.52], [-7.66, -2.71, 10.52], [-7.66, -0.0, 11.79], [-6.38, -0.9, 11.79], [-6.38, -1.81, 13.07], [-7.66, -2.71, 13.07], [-7.66, -3.61, 14.35], [-6.38, -0.9, 14.35], [-6.38, -1.81, 15.62], [-7.66, -2.71, 15.62], [-7.65, -3.61, 16.88], [-6.39, -0.9, 16.91], [-6.38, -1.8, 18.2], [-7.66, -2.68, 18.19], [-7.68, -3.69, 19.36], [-6.35, -0.88, 19.47], [-2.55, -0.19, 6.92], [-1.28, -0.85, 6.7], [-6.38, 1.8, 7.92], [-7.66, 0.92, 7.94], [-7.66, -0.0, 9.26], [-1.28, -0.9, 9.25], [-6.38, 1.81, 10.52], [-7.66, 0.9, 10.52], [-2.55, -0.0, 11.79], [-1.28, -0.9, 11.79], [-6.38, 1.81, 13.07], [-7.66, 0.9, 13.07], [-7.66, -0.0, 14.35], [-1.28, -0.9, 14.35], [-6.38, 1.81, 15.62], [-7.66, 0.9, 15.62], [-7.66, -0.0, 16.88], [-1.28, -0.9, 16.9], [-6.38, 1.79, 18.19], [-7.65, 0.91, 18.18], [-7.67, -0.1, 19.35], [-1.27, -0.82, 19.39], [-5.11, -0.19, 6.92], [-3.83, -0.85, 6.7], [-3.83, -1.81, 7.92], [-5.11, -2.69, 7.94], [-5.11, -3.61, 9.26], [-3.83, -0.9, 9.25], [-3.83, -1.81, 10.52], [-5.11, -2.71, 10.52], [-5.11, -0.0, 11.79], [-3.83, -0.9, 11.79], [-3.83, -1.81, 13.07], [-5.11, -2.71, 13.07], [-5.11, -3.61, 14.35], [-3.83, -0.9, 14.35], [-3.83, -1.81, 15.62], [-5.11, -2.71, 15.62], [-5.1, -3.61, 16.88], [-3.83, -0.9, 16.9], [-3.82, -1.81, 18.19], [-5.1, -2.67, 18.18], [-5.1, -3.7, 19.29], [-3.8, -0.87, 19.43], [-5.11, 3.42, 6.92], [-11.49, -4.46, 6.7], [-3.83, 1.8, 7.92], [-5.11, 0.92, 7.94], [-5.11, -0.0, 9.26], [-3.83, 2.71, 9.25], [-3.83, 1.81, 10.52], [-5.11, 0.9, 10.52], [-5.11, 3.61, 11.79], [-3.83, 2.71, 11.79], [-3.83, 1.81, 13.07], [-5.11, 0.9, 13.07], [-5.11, -0.0, 14.35], [-3.83, 2.71, 14.35], [-3.83, 1.81, 15.62], [-5.11, 0.9, 15.62], [-5.11, -0.0, 16.89], [-3.83, 2.71, 16.89], [-3.83, 1.79, 18.14], [-5.11, 0.91, 18.17], [-5.07, -0.03, 19.42], [-3.85, 2.7, 19.42], [-10.21, -3.8, 6.92], [-8.94, -4.46, 6.7], [-8.94, -5.42, 7.92], [-2.55, 0.92, 7.94], [-2.55, -0.0, 9.26], [-8.94, -4.51, 9.25], [-8.94, -5.42, 10.52], [-2.55, 0.9, 10.52], [-10.21, -3.61, 11.79], [-8.94, -4.51, 11.79], [-8.94, -5.42, 13.07], [-2.55, 0.9, 13.07], [-2.55, -0.0, 14.35], [-8.94, -4.51, 14.35], [-8.94, -5.42, 15.62], [-2.55, 0.9, 15.62], [-2.56, -0.0, 16.88], [-8.93, -4.51, 16.88], [-8.94, -5.42, 18.15], [-2.56, 0.93, 18.16], [-2.56, -0.03, 19.36], [-8.96, -4.5, 19.35], [-7.66, -3.8, 6.92], [-6.38, -4.46, 6.7], [-6.38, -5.42, 7.92], [-7.66, -6.3, 7.94], [-5.11, 3.61, 9.26], [-6.38, -4.51, 9.25], [-6.38, -5.42, 10.52], [-7.66, -6.32, 10.52], [-7.66, -3.61, 11.79], [-6.38, -4.51, 11.79], [-6.38, -5.42, 13.07], [-7.66, -6.32, 13.07], [-5.11, 3.61, 14.35], [-6.38, -4.51, 14.35], [-6.38, -5.42, 15.62], [-7.66, -6.32, 15.62], [-5.11, 3.61, 16.88], [-6.38, -4.51, 16.88], [-6.38, -5.43, 18.15], [-7.65, -6.3, 18.18], [-5.11, 3.52, 19.32], [-6.39, -4.46, 19.31], [-3.22, -2.0, 31.7], [-9.01, -0.9, 31.43], [-7.34, -2.02, 29.73], [-8.02, 0.5, 29.43], [-8.91, -1.29, 27.67], [-4.49, -2.38, 27.34], [-7.93, 0.15, 25.63], [-8.62, -2.39, 25.31], [-4.41, -2.71, 23.56], [-7.62, -0.93, 23.25], [-8.46, -2.78, 21.56], [-4.1, -3.86, 21.26], [-5.77, -2.72, 31.7], [-6.46, -5.23, 31.43], [-9.89, -2.75, 29.73], [-5.47, -3.83, 29.43], [-6.36, -5.63, 27.67], [-7.04, -3.1, 27.34], [-5.38, -4.19, 25.64], [-11.17, -3.13, 25.3], [-6.94, -3.42, 23.58], [-10.19, -1.67, 23.23], [-10.99, -3.47, 21.47], [-6.61, -4.61, 21.32], [-8.33, -3.44, 31.7], [-9.01, -5.96, 31.43], [-12.44, -3.47, 29.73], [-8.02, -4.55, 29.43], [-1.25, 0.87, 27.67], [-9.59, -3.83, 27.34], [-7.93, -4.91, 25.62], [-0.96, -0.22, 25.29], [-9.51, -4.18, 23.54], [-7.63, -6.0, 23.21], [-0.89, -0.64, 21.47], [-9.14, -5.32, 21.25], [-10.88, -4.16, 31.7], [-3.9, 0.54, 31.43], [-2.23, -0.58, 29.73], [-2.91, 1.95, 29.43], [-3.8, 0.15, 27.67], [-4.49, 2.67, 27.34], [-2.82, 1.59, 25.61], [-3.52, -0.93, 25.31], [-4.41, 2.32, 23.52], [-2.53, 0.51, 23.19], [-3.45, -1.34, 21.53], [-4.02, 1.22, 21.09], [-5.77, 2.34, 31.7], [-6.46, -0.18, 31.43], [-4.78, -1.3, 29.73], [-5.47, 1.23, 29.43], [-6.36, -0.57, 27.67], [-1.93, -1.66, 27.34], [-5.37, 0.88, 25.62], [-6.06, -1.65, 25.31], [-6.96, 1.59, 23.55], [-5.06, -0.21, 23.22], [-5.98, -2.04, 21.51], [-6.64, 0.47, 21.24]], "relaxed_positions_A": [[-5.11, -3.8, 6.92], [-8.94, -0.85, 6.7], [-8.94, -1.81, 7.92], [-10.21, -2.69, 7.94], [-10.21, -3.61, 9.26], [-8.94, -0.9, 9.25], [-8.94, -1.81, 10.52], [-10.21, -2.71, 10.52], [-5.11, -3.61, 11.79], [-8.94, -0.9, 11.79], [-8.94, -1.81, 13.07], [-10.21, -2.71, 13.07], [-10.21, -3.61, 14.35], [-8.94, -0.9, 14.35], [-8.94, -1.81, 15.62], [-10.21, -2.71, 15.62], [-10.21, -3.62, 16.89], [-8.94, -0.9, 16.89], [-8.95, -1.83, 18.18], [-10.22, -2.71, 18.18], [-10.2, -3.69, 19.37], [-8.95, -0.86, 19.33], [-7.66, -0.19, 6.92], [-6.38, -0.85, 6.7], [-6.38, -1.81, 7.92], [-7.66, -2.69, 7.94], [-7.66, -3.61, 9.26], [-6.38, -0.9, 9.25], [-6.38, -1.81, 10.52], [-7.66, -2.71, 10.52], [-7.66, 0.0, 11.79], [-6.38, -0.9, 11.79], [-6.38, -1.81, 13.07], [-7.66, -2.71, 13.07], [-7.66, -3.61, 14.35], [-6.38, -0.9, 14.35], [-6.38, -1.81, 15.62], [-7.66, -2.71, 15.62], [-7.65, -3.61, 16.9], [-6.39, -0.9, 16.91], [-6.39, -1.81, 18.2], [-7.67, -2.68, 18.19], [-7.69, -3.67, 19.4], [-6.35, -0.89, 19.49], [-2.55, -0.19, 6.92], [-1.28, -0.85, 6.7], [-6.38, 1.8, 7.92], [-7.66, 0.92, 7.94], [-7.66, -0.0, 9.26], [-1.28, -0.9, 9.25], [-6.38, 1.81, 10.52], [-7.66, 0.9, 10.52], [-2.55, 0.0, 11.79], [-1.28, -0.9, 11.79], [-6.38, 1.81, 13.07], [-7.66, 0.9, 13.07], [-7.66, 0.0, 14.35], [-1.28, -0.9, 14.35], [-6.38, 1.81, 15.62], [-7.66, 0.9, 15.62], [-7.66, -0.0, 16.89], [-1.27, -0.91, 16.9], [-6.38, 1.78, 18.2], [-7.65, 0.91, 18.19], [-7.68, -0.09, 19.36], [-1.26, -0.84, 19.4], [-5.11, -0.19, 6.92], [-3.83, -0.85, 6.7], [-3.83, -1.81, 7.92], [-5.11, -2.69, 7.94], [-5.11, -3.61, 9.26], [-3.83, -0.9, 9.25], [-3.83, -1.81, 10.52], [-5.11, -2.71, 10.52], [-5.11, 0.0, 11.79], [-3.83, -0.9, 11.79], [-3.83, -1.81, 13.07], [-5.11, -2.71, 13.07], [-5.11, -3.61, 14.35], [-3.83, -0.9, 14.35], [-3.83, -1.81, 15.62], [-5.11, -2.71, 15.62], [-5.1, -3.61, 16.89], [-3.82, -0.91, 16.9], [-3.82, -1.81, 18.21], [-5.11, -2.67, 18.18], [-5.13, -3.68, 19.32], [-3.79, -0.88, 19.44], [-5.11, 3.42, 6.92], [-11.49, -4.46, 6.7], [-3.83, 1.8, 7.92], [-5.11, 0.92, 7.94], [-5.11, -0.0, 9.26], [-3.83, 2.71, 9.25], [-3.83, 1.81, 10.52], [-5.11, 0.9, 10.52], [-5.11, 3.61, 11.79], [-3.83, 2.71, 11.79], [-3.83, 1.81, 13.07], [-5.11, 0.9, 13.07], [-5.11, 0.0, 14.35], [-3.83, 2.71, 14.35], [-3.83, 1.81, 15.62], [-5.11, 0.9, 15.62], [-5.11, -0.01, 16.9], [-3.83, 2.7, 16.9], [-3.83, 1.78, 18.18], [-5.1, 0.9, 18.18], [-5.07, -0.05, 19.43], [-3.84, 2.72, 19.45], [-10.21, -3.8, 6.92], [-8.94, -4.46, 6.7], [-8.94, -5.42, 7.92], [-2.55, 0.92, 7.94], [-2.55, -0.0, 9.26], [-8.94, -4.51, 9.25], [-8.94, -5.42, 10.52], [-2.55, 0.9, 10.52], [-10.21, -3.61, 11.79], [-8.94, -4.51, 11.79], [-8.94, -5.42, 13.07], [-2.55, 0.9, 13.07], [-2.55, 0.0, 14.35], [-8.94, -4.51, 14.35], [-8.94, -5.42, 15.62], [-2.55, 0.9, 15.62], [-2.55, -0.01, 16.89], [-8.93, -4.51, 16.88], [-8.94, -5.43, 18.16], [-2.55, 0.92, 18.16], [-2.54, -0.04, 19.38], [-8.95, -4.51, 19.36], [-7.66, -3.8, 6.92], [-6.38, -4.46, 6.7], [-6.38, -5.42, 7.92], [-7.66, -6.3, 7.94], [-5.11, 3.61, 9.26], [-6.38, -4.51, 9.25], [-6.38, -5.42, 10.52], [-7.66, -6.32, 10.52], [-7.66, -3.61, 11.79], [-6.38, -4.51, 11.79], [-6.38, -5.42, 13.07], [-7.66, -6.32, 13.07], [-5.11, 3.61, 14.35], [-6.38, -4.51, 14.35], [-6.38, -5.42, 15.62], [-7.66, -6.32, 15.62], [-5.1, 3.6, 16.89], [-6.38, -4.51, 16.89], [-6.39, -5.43, 18.17], [-7.65, -6.31, 18.18], [-5.11, 3.53, 19.34], [-6.4, -4.46, 19.33], [-3.21, -2.09, 31.71], [-9.0, -0.99, 31.43], [-7.33, -2.12, 29.74], [-8.01, 0.41, 29.44], [-8.9, -1.39, 27.68], [-4.48, -2.47, 27.35], [-7.93, 0.06, 25.63], [-8.61, -2.48, 25.31], [-4.4, -2.77, 23.58], [-7.62, -1.02, 23.24], [-8.46, -2.83, 21.55], [-4.09, -3.93, 21.3], [-5.77, -2.81, 31.71], [-6.45, -5.33, 31.43], [-9.88, -2.84, 29.74], [-5.46, -3.92, 29.44], [-6.35, -5.72, 27.68], [-7.03, -3.2, 27.35], [-5.37, -4.28, 25.64], [-11.16, -3.21, 25.3], [-6.94, -3.49, 23.57], [-10.18, -1.73, 23.23], [-11.05, -3.57, 21.44], [-6.6, -4.67, 21.34], [-8.32, -3.53, 31.71], [-9.0, -6.05, 31.43], [-12.43, -3.56, 29.74], [-8.01, -4.64, 29.44], [-1.24, 0.78, 27.68], [-9.59, -3.92, 27.35], [-7.92, -5.0, 25.63], [-0.95, -0.31, 25.3], [-9.51, -4.23, 23.53], [-7.63, -6.07, 23.21], [-0.9, -0.7, 21.5], [-9.14, -5.37, 21.25], [-10.87, -4.26, 31.71], [-3.9, 0.45, 31.43], [-2.22, -0.67, 29.74], [-2.91, 1.86, 29.44], [-3.8, 0.06, 27.68], [-4.48, 2.58, 27.35], [-2.81, 1.5, 25.63], [-3.51, -1.01, 25.31], [-4.41, 2.23, 23.56], [-2.52, 0.43, 23.21], [-3.45, -1.38, 21.54], [-4.06, 1.18, 21.18], [-5.77, 2.24, 31.71], [-6.45, -0.27, 31.43], [-4.78, -1.39, 29.74], [-5.46, 1.13, 29.44], [-6.35, -0.66, 27.68], [-1.93, -1.75, 27.35], [-5.37, 0.8, 25.63], [-6.06, -1.74, 25.32], [-6.96, 1.51, 23.56], [-5.06, -0.29, 23.24], [-5.97, -2.09, 21.51], [-6.65, 0.43, 21.24]], "largest_force_eV_per_A": 0.235}, "run_times": ["structure search with the learned potential PET-MAD and D3 (214 atoms): 1,113 s on 16 vCPUs (AMD EPYC).", "r²SCAN+rVV10 potentials and edges of a bulk crystal in our DFT code (2 atoms): 5 s on 16 vCPUs (AMD EPYC).", "HSE06 band edges of a bulk crystal in our DFT code (2 atoms): 6 s on 16 vCPUs (AMD EPYC).", "r²SCAN+rVV10 relaxation of a slab in our DFT code, 3 runs (60 to 214 atoms): 190 to 1,204 s each on 16 vCPUs (AMD EPYC, Intel Xeon).", "r²SCAN+rVV10 single point of a slab in our DFT code, 3 runs (60 to 214 atoms): 114 to 380 s each on 16 vCPUs (AMD EPYC, Intel Xeon)."]}